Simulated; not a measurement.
{"material": "Cmc2₁ ZrGeTe₄(010) on P-43m Cu₃NbSe₄(110)", "family": "junctions of semiconductors and insulators", "design": {"substrate": "Cu3NbSe4", "film": "ZrGeTe4", "fit": 1}, "method": "One abrupt interface between two stoichiometric slabs in vacuum, at 0 K, with the film strained to the substrate. Indices are on the axes of each space group's standard setting. Each crystal was relaxed beforehand in r²SCAN+rVV10 in VASP. The learned potential PET-MAD ranked its faces and endings, and with D3 chose the arrangement, and but for magnetic metals and some other magnets set the film's thinning and inner displacements and each slab's far face, which DFT holds as they are. r²SCAN+rVV10 in our DFT code (PAW, 480 eV, dipole correction) relaxed up to 6 Å on each side of the interface, and the same atoms of each slab alone, for up to three pairs of endings. The values are those of the pair with the highest work of separation less the cost of its two cuts, which is the potential's less what the bare slabs gain in DFT. Band edges are those of the unstrained bulk crystals in HSE06, plus any spin–orbit shift from r²SCAN in VASP, lined up by the atoms' potentials in each slab's middle, and followed to the interface along any field there.", "check_against_measurements": {"summary": "The valence offsets were compared with published measurements on 103 pairs, whatever face was measured, and the conduction offsets on 40, many of them derived from measured gaps. They were 0.91 and 0.93 eV off (root mean square). Half of the valence offsets were within 0.38 eV, but 19 missed by over 1 eV, and the worst by 3.9 eV. Sorted afterwards, those with a face that is said to be made neutral by a partly filled plane, or with a warning of a field, did no better than predicting no change, and those with a gap of over 6 eV were about 1.2 eV off. The work and the dipole are unchecked. About a fifth of the library was added after this comparison: most of its magnets, ordered alloys and semimetals, every crystal of over 24 atoms, and those with Pr, Nd or a noble gas.", "properties": {"valence offset": {"bar": "missed, with a mean error in a change of 0.92 eV, against a bar of 0.35 and 1.76 for predicting no change", "least_change_taken_as_resolved": "0.95 eV"}, "conduction offset": {"bar": "missed, with a mean error in a change of 0.70 eV, against a bar of 0.35 and 1.42 for predicting no change", "least_change_taken_as_resolved": "0.95 eV"}}}, "known_limit": "Our DFT code often warns that a k-mesh, which is shifted off Γ, lacks the crystal's symmetry. For 107 bulk crystals with that warning, the HSE06 gaps were within 0.1 eV of VASP's. Its effect on the slabs is untested.", "warnings": ["Spin–orbit coupling may close or invert ZrGeTe₄'s gap, which these edges don't allow for, so they may be out by a few tenths of an eV.", "Nothing tests how far the two crystals would react in time, or whether this interface could be grown. Other faces, endings or oxygen contents can give very different values."], "caution": "Some of these results are doubtful; see the notes after them.", "substrate": {"formula": "Cu3NbSe4", "space_group": "P-43m", "lattice_lengths_A": [5.622, 5.622, 5.622], "face": "(110)", "cells_in_the_ending": 1, "outer_planes_before_relaxing": "CuSe, CuNbSe₂ at 2.0 Å (the cut goes through a plane of Cu₂Se₂, and leaves it partly filled, with CuSe)", "on_the_relaxed_bare_face": "each element's outermost atom lies at a depth of 0.0 Å for Se, 0.4 Å for Cu and 2.0 Å for Nb", "hse06_gap_eV": 2.15, "r2scan_rvv10_gap_without_spin_orbit_coupling_eV": 1.51, "spin_orbit_coupling_included": true, "bare_ionisation_energy_eV": 5.36, "bare_electron_affinity_eV": 3.22}, "film": {"formula": "ZrGeTe4", "space_group": "Cmc2_1", "lattice_lengths_A": [3.995, 16.255, 11.091], "face": "(010)", "cells_in_the_ending": 1, "outer_planes_before_relaxing": "Te, Te at 1.3 Å, Te at 1.7 Å, Zr at 2.2 Å", "on_the_relaxed_bare_face": "each element's outermost atom lies at a depth of 0.0 Å for Te, 2.2 Å for Zr and 3.4 Å for Ge", "note": "The lattice lengths are the unstrained crystal's, and the bare levels the strained film's.", "hse06_gap_eV": 0.64, "r2scan_rvv10_gap_without_spin_orbit_coupling_eV": 0.45, "spin_orbit_coupling_included": true, "bare_ionisation_energy_eV": 4.76, "bare_electron_affinity_eV": 4.12}, "fit": "2 cells of ZrGeTe₄(010) on 2 of Cu₃NbSe₄(110), with [100] along [1-10], in 89.4 Å² and 168 atoms; the film is strained by +1.4% and −0.5% in the plane and −0.3% along its normal", "values": {"valence_offset_eV": 0.43, "conduction_offset_eV": -1.08, "work_of_separation_J_per_m2": 0.37, "shortest_distance_across_A": 2.61, "interface_dipole_eV": -0.18, "alignment": "straddling (type I), with the lower conduction edge in ZrGeTe₄ and the higher valence edge in ZrGeTe₄"}, "standard_errors": {}, "definitions": {"valence_offset_eV": "The film's valence edge less the substrate's.", "conduction_offset_eV": "The film's conduction edge less the substrate's.", "work_of_separation_J_per_m2": "The energy to part the interface into two relaxed slabs, with the film still strained.", "shortest_distance_across_A": "The shortest distance between an atom of the substrate and one of the film.", "interface_dipole_eV": "How far joining raises the film's levels against the substrate's, from where a common vacuum level puts them."}, "search": ["the learned potential PET-MAD, with D3's dispersion, relaxed 32 placings, and has a work of separation of 0.40 J/m² for this one", "Cu₃NbSe₄ ends, before relaxing and in one cell of its face, in CuSe, CuNbSe₂ at 2.0 Å (the cut goes through a plane of Cu₂Se₂, and leaves it partly filled, with CuSe)", "ZrGeTe₄ ends, before relaxing and in one cell of its face, in Te, Te at 1.3 Å, Te at 1.7 Å, Zr at 2.2 Å"], "other_endings": [], "bonding": "shortest distance across 2.61 Å (Te–Cu, the film's atom first); contacts within 1.17 times their covalent radii and 0.7 Å of both atoms' shortest: Te–Cu 3.4 per nm² at 2.61–2.70 Å, Te–Se 1.1 per nm² at 2.92 Å", "structure": {"cell_A": [[0.0, 7.951, 0.0], [-11.245, 0.0, 0.0], [0.0, 0.0, 64.0]], "symbols": "Se Cu Cu Nb Se Se Se Cu Cu Se Cu Nb Se Se Se Cu Cu Se Cu Nb Se Se Se Cu Cu Se Cu Nb Se Se Se Cu Cu Se Cu Nb Se Se Se Cu Cu Se Cu Nb Se Se Cu Se Se Cu Cu Nb Se Se Se Cu Cu Se Cu Nb Se Se Se Cu Cu Se Cu Nb Se Se Se Cu Cu Se Cu Nb Se Se Se Cu Cu Se Cu Nb Se Se Se Cu Cu Se Cu Nb Se Se Cu Se Te Te Te Zr Te Ge Ge Te Zr Te Te Te Te Te Te Zr Te Ge Ge Te Zr Te Te Te Te Te Te Zr Te Ge Ge Te Zr Te Te Te Te Te Te Zr Te Ge Ge Te Zr Te Te Te Te Te Te Zr Te Ge Ge Te Zr Te Te Te Te Te Te Zr Te Ge Ge Te Zr Te Te Te", "substrate_atoms": 96, "positions_from_the_learned_potential_A": [[-1.33, 0.24, 7.66], [-2.57, 2.12, 8.15], [-5.62, 0.03, 9.68], [-2.81, 7.94, 9.63], [-4.24, 2.06, 9.77], [-4.23, 6.0, 9.63], [-1.4, 3.98, 11.64], [-2.86, 5.95, 11.62], [-2.77, 1.96, 11.69], [-1.41, 7.91, 11.64], [-5.62, 3.98, 13.64], [-2.81, 3.98, 13.64], [-4.23, 5.98, 13.64], [-4.23, 1.98, 13.64], [-1.4, 0.0, 15.61], [-2.81, 1.99, 15.63], [-2.81, 5.96, 15.63], [-1.4, 3.98, 15.64], [-5.62, 0.0, 17.61], [-2.81, 0.0, 17.61], [-4.23, 2.0, 17.61], [-4.23, 5.95, 17.61], [-1.4, 3.98, 19.59], [-2.81, 5.96, 19.6], [-2.81, 1.99, 19.6], [-1.4, 0.0, 19.61], [-5.62, 3.98, 21.59], [-2.81, 3.98, 21.59], [-4.23, 5.98, 21.59], [-4.23, 1.98, 21.59], [-1.4, 0.0, 23.57], [-2.81, 1.99, 23.58], [-2.81, 5.96, 23.58], [-1.4, 3.98, 23.59], [-5.62, 0.0, 25.57], [-2.81, 0.0, 25.57], [-4.23, 2.0, 25.57], [-4.23, 5.95, 25.57], [-1.4, 4.09, 27.51], [-2.87, 5.99, 27.56], [-2.74, 2.05, 27.52], [-1.4, 0.0, 27.56], [-5.56, 3.69, 29.42], [-2.71, 4.03, 29.59], [-4.35, 5.87, 29.48], [-3.94, 1.92, 29.58], [-3.05, 6.0, 31.55], [-1.16, 4.52, 31.41], [-6.95, 0.24, 7.66], [-8.19, 2.12, 8.15], [-11.24, 0.03, 9.68], [-8.43, 7.94, 9.63], [-9.86, 2.06, 9.77], [-9.85, 6.0, 9.63], [-7.02, 3.98, 11.64], [-8.49, 5.95, 11.62], [-8.39, 1.96, 11.69], [-7.04, 7.91, 11.64], [0.0, 3.98, 13.64], [-8.43, 3.98, 13.64], [-9.85, 5.98, 13.64], [-9.85, 1.98, 13.64], [-7.02, 0.0, 15.61], [-8.43, 1.99, 15.63], [-8.43, 5.96, 15.63], [-7.02, 3.98, 15.64], [0.0, 0.0, 17.61], [-8.43, 0.0, 17.61], [-9.85, 2.0, 17.61], [-9.85, 5.95, 17.61], [-7.02, 3.98, 19.59], [-8.43, 5.96, 19.6], [-8.43, 1.99, 19.6], [-7.02, 0.0, 19.61], [0.0, 3.98, 21.59], [-8.43, 3.98, 21.59], [-9.85, 5.98, 21.59], [-9.85, 1.98, 21.59], [-7.02, 0.0, 23.57], [-8.43, 1.99, 23.58], [-8.43, 5.96, 23.58], [-7.02, 3.98, 23.59], [0.0, 0.0, 25.57], [-8.43, 0.0, 25.57], [-9.85, 2.0, 25.57], [-9.85, 5.95, 25.57], [-7.0, 3.96, 27.48], [-8.38, 5.99, 27.61], [-8.44, 2.01, 27.48], [-7.01, 0.04, 27.56], [-11.14, 4.31, 29.39], [-8.39, 3.85, 29.49], [-9.46, 6.04, 29.89], [-10.04, 2.13, 29.28], [-8.2, 5.2, 31.84], [-7.05, 3.17, 31.36], [-10.45, 1.4, 56.34], [-8.0, 1.4, 55.12], [-1.89, 7.36, 54.76], [-10.05, 7.37, 54.22], [-5.31, 7.37, 53.15], [-2.26, 1.4, 53.0], [-7.89, 7.36, 52.34], [-10.93, 1.4, 52.18], [-4.45, 1.41, 51.12], [-7.49, 1.4, 50.6], [-2.38, 7.35, 50.25], [-4.78, 7.38, 48.93], [-10.41, 7.38, 48.34], [-8.0, 7.37, 47.02], [-1.87, 5.36, 46.68], [-10.07, 1.41, 46.15], [-5.3, 5.38, 45.05], [-2.26, 7.34, 44.92], [-7.89, 5.37, 44.25], [-10.93, 7.36, 44.12], [-4.45, 7.37, 43.01], [-7.49, 7.36, 42.49], [-2.38, 1.39, 42.14], [-4.78, 1.42, 40.83], [-10.41, 1.41, 40.23], [-8.0, 1.4, 38.92], [-1.87, 7.35, 38.57], [-10.07, 7.36, 38.08], [-5.31, 7.36, 36.96], [-2.26, 1.37, 36.84], [-7.9, 7.41, 36.17], [-10.92, 1.38, 36.03], [-4.41, 1.4, 34.96], [-7.49, 1.39, 34.38], [-2.35, 7.32, 33.88], [-4.94, 7.43, 32.79], [-10.45, 5.38, 56.34], [-8.0, 5.37, 55.12], [-1.89, 3.39, 54.76], [-10.05, 3.39, 54.22], [-5.31, 3.4, 53.15], [-2.26, 5.38, 53.0], [-7.89, 3.39, 52.34], [-10.93, 5.38, 52.18], [-4.45, 5.38, 51.12], [-7.49, 5.37, 50.6], [-2.38, 3.38, 50.25], [-4.78, 3.41, 48.93], [-10.41, 3.4, 48.34], [-8.0, 3.39, 47.02], [-1.87, 1.39, 46.68], [-10.07, 5.38, 46.15], [-5.3, 1.4, 45.05], [-2.26, 3.36, 44.92], [-7.89, 1.39, 44.25], [-10.93, 3.39, 44.12], [-4.45, 3.4, 43.01], [-7.49, 3.38, 42.49], [-2.38, 5.36, 42.14], [-4.78, 5.4, 40.83], [-10.41, 5.39, 40.23], [-8.0, 5.38, 38.92], [-1.87, 3.38, 38.57], [-10.08, 3.4, 38.07], [-5.34, 3.41, 36.95], [-2.26, 5.38, 36.83], [-7.91, 3.36, 36.15], [-10.92, 5.4, 36.02], [-4.4, 5.4, 34.94], [-7.49, 5.41, 34.35], [-2.27, 3.34, 34.37], [-4.53, 3.43, 32.83]], "relaxed_positions_A": [[-1.33, 0.24, 7.66], [-2.57, 2.12, 8.15], [-5.62, 0.03, 9.68], [-2.81, 7.94, 9.63], [-4.24, 2.06, 9.77], [-4.23, 6.0, 9.63], [-1.4, 3.98, 11.64], [-2.86, 5.95, 11.62], [-2.77, 1.96, 11.69], [-1.41, 7.91, 11.64], [-5.62, 3.98, 13.64], [-2.81, 3.98, 13.64], [-4.23, 5.98, 13.64], [-4.23, 1.98, 13.64], [-1.4, 0.0, 15.61], [-2.81, 1.99, 15.63], [-2.81, 5.96, 15.63], [-1.4, 3.98, 15.64], [-5.62, 0.0, 17.61], [-2.81, 0.0, 17.61], [-4.23, 2.0, 17.61], [-4.23, 5.95, 17.61], [-1.4, 3.98, 19.59], [-2.81, 5.96, 19.6], [-2.81, 1.99, 19.6], [-1.4, 0.0, 19.61], [-5.62, 3.98, 21.59], [-2.81, 3.98, 21.59], [-4.23, 5.98, 21.59], [-4.23, 1.98, 21.59], [-1.4, 0.0, 23.57], [-2.81, 1.99, 23.58], [-2.81, 5.96, 23.58], [-1.4, 3.98, 23.59], [-5.62, 0.0, 25.57], [-2.81, 0.0, 25.57], [-4.23, 2.0, 25.57], [-4.23, 5.95, 25.57], [-1.39, 4.1, 27.5], [-2.86, 6.0, 27.57], [-2.73, 2.07, 27.5], [-1.39, 0.02, 27.56], [-5.57, 3.76, 29.42], [-2.73, 4.04, 29.57], [-4.33, 5.91, 29.5], [-3.99, 1.96, 29.52], [-3.06, 6.09, 31.61], [-1.22, 4.52, 31.42], [-6.95, 0.24, 7.66], [-8.19, 2.12, 8.15], [-11.24, 0.03, 9.68], [-8.43, 7.94, 9.63], [-9.86, 2.06, 9.77], [-9.85, 6.0, 9.63], [-7.02, 3.98, 11.64], [-8.49, 5.95, 11.62], [-8.39, 1.96, 11.69], [-7.04, 7.91, 11.64], [0.0, 3.98, 13.64], [-8.43, 3.98, 13.64], [-9.85, 5.98, 13.64], [-9.85, 1.98, 13.64], [-7.02, 0.0, 15.61], [-8.43, 1.99, 15.63], [-8.43, 5.96, 15.63], [-7.02, 3.98, 15.64], [0.0, 0.0, 17.61], [-8.43, 0.0, 17.61], [-9.85, 2.0, 17.61], [-9.85, 5.95, 17.61], [-7.02, 3.98, 19.59], [-8.43, 5.96, 19.6], [-8.43, 1.99, 19.6], [-7.02, 0.0, 19.61], [0.0, 3.98, 21.59], [-8.43, 3.98, 21.59], [-9.85, 5.98, 21.59], [-9.85, 1.98, 21.59], [-7.02, 0.0, 23.57], [-8.43, 1.99, 23.58], [-8.43, 5.96, 23.58], [-7.02, 3.98, 23.59], [0.0, 0.0, 25.57], [-8.43, 0.0, 25.57], [-9.85, 2.0, 25.57], [-9.85, 5.95, 25.57], [-7.01, 3.96, 27.47], [-8.36, 5.99, 27.62], [-8.47, 2.0, 27.5], [-7.01, 0.04, 27.56], [-11.15, 4.31, 29.43], [-8.41, 3.86, 29.49], [-9.47, 6.05, 29.88], [-10.03, 2.11, 29.35], [-8.21, 5.27, 31.85], [-7.06, 3.24, 31.38], [-10.45, 1.34, 56.39], [-8.0, 1.33, 55.17], [-1.88, 7.3, 54.8], [-10.05, 7.3, 54.26], [-5.31, 7.31, 53.2], [-2.26, 1.33, 53.05], [-7.88, 7.3, 52.39], [-10.93, 1.34, 52.23], [-4.45, 1.34, 51.16], [-7.49, 1.33, 50.64], [-2.38, 7.29, 50.29], [-4.78, 7.32, 48.98], [-10.4, 7.31, 48.38], [-8.0, 7.3, 47.07], [-1.86, 5.3, 46.72], [-10.06, 1.34, 46.2], [-5.3, 5.31, 45.1], [-2.26, 7.27, 44.97], [-7.88, 5.3, 44.3], [-10.93, 7.3, 44.16], [-4.45, 7.31, 43.06], [-7.49, 7.29, 42.54], [-2.38, 1.32, 42.19], [-4.78, 1.35, 40.87], [-10.4, 1.35, 40.28], [-8.0, 1.34, 38.96], [-1.86, 7.29, 38.62], [-10.07, 7.3, 38.1], [-5.34, 7.29, 36.97], [-2.28, 1.3, 36.87], [-7.92, 7.35, 36.17], [-10.93, 1.32, 36.07], [-4.42, 1.29, 34.95], [-7.52, 1.32, 34.36], [-2.34, 7.27, 33.93], [-5.06, 7.33, 32.77], [-10.45, 5.31, 56.39], [-8.0, 5.31, 55.17], [-1.88, 3.32, 54.8], [-10.05, 3.32, 54.26], [-5.31, 3.33, 53.2], [-2.26, 5.31, 53.05], [-7.88, 3.32, 52.39], [-10.93, 5.31, 52.23], [-4.45, 5.32, 51.16], [-7.49, 5.31, 50.64], [-2.38, 3.31, 50.29], [-4.78, 3.34, 48.98], [-10.4, 3.33, 48.38], [-8.0, 3.33, 47.07], [-1.86, 1.32, 46.72], [-10.06, 5.32, 46.2], [-5.3, 1.34, 45.1], [-2.26, 3.3, 44.97], [-7.88, 1.32, 44.3], [-10.93, 3.32, 44.16], [-4.45, 3.33, 43.06], [-7.49, 3.32, 42.54], [-2.38, 5.3, 42.19], [-4.78, 5.33, 40.87], [-10.4, 5.32, 40.28], [-8.0, 5.31, 38.96], [-1.86, 3.31, 38.62], [-10.07, 3.33, 38.08], [-5.36, 3.34, 36.95], [-2.27, 5.31, 36.86], [-7.93, 3.29, 36.13], [-10.93, 5.32, 36.06], [-4.41, 5.32, 34.94], [-7.51, 5.36, 34.36], [-2.27, 3.27, 34.39], [-4.52, 3.35, 32.83]], "largest_force_eV_per_A": 0.104}, "notes_on_the_results": {"warnings": ["Cu₃NbSe₄'s bare levels, and so the dipole, are those of its partly filled plane, and may be far from a real surface's. So may the line-up, where the crystals hardly bond."]}, "run_times": ["structure search with the learned potential PET-MAD and D3 (168 atoms): 244 s on 16 vCPUs (AMD EPYC).", "r²SCAN+rVV10 potentials and edges of a bulk crystal in our DFT code, 2 runs (8 to 12 atoms): 6 to 12 s each on 16 vCPUs (AMD EPYC).", "HSE06 band edges of a bulk crystal in our DFT code, 2 runs (8 to 12 atoms): 23 to 29 s each on 16 vCPUs (AMD EPYC).", "r²SCAN+rVV10 relaxation of a slab in our DFT code, 3 runs (72 to 168 atoms): 106 to 1,145 s each on 16 vCPUs (AMD EPYC, Intel Xeon).", "r²SCAN+rVV10 single point of a slab in our DFT code, 3 runs (72 to 168 atoms): 74 to 951 s each on 16 vCPUs (AMD EPYC, Intel Xeon)."]}